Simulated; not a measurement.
{"formula": "Ba4YPt3O12", "space_group": "C2/m", "property": "band gap", "method": {"name": "HSE06, without phonons or spin–orbit coupling", "program": "dft", "known_error": "In our tests HSE06 and r²SCAN disagreed on which magnets are half-metals, as on Co₂MnSi and Co₂FeSi, and we have no test of one spin's gap against measurement."}, "notes": ["HSE06 exaggerates a metal's splitting of the spins, and can make a half-metal of one that really has no such gap, or no moments.", "The calculation keeps the crystal's symmetry, so it could miss a gap that needs orbitals or charges to order, or atoms to pair.", "Spin–orbit coupling, which is left out, can open a gap in a partly filled 4d or 5d shell.", "The remaining notes are on the crystal's structure and ground state.", "Without a U, r²SCAN can turn an insulating oxide or halide with moments into a metal.", "r²SCAN can give a metal moments that are too large, or that the real one lacks, and can choose the wrong order."], "caution": "The crystal's structure or ground state is in some doubt; see the notes after the results.", "structure": {"cell": {"a": 10.168, "b": 5.848, "c": 11.058, "beta": 113.29}, "sites": [["Ba", "4i", 0.1308, 0, 0.3726], ["Ba", "4i", 0.2759, 0, 0.8643], ["Y", "2a", 0, 0, 0], ["Pt", "2d", 0, 0.5, 0.5], ["Pt", "4i", 0.4314, 0, 0.2336], ["O", "4i", 0.2361, 0, 0.0958], ["O", "4i", 0.3768, 0, 0.6061], ["O", "8j", 0.0101, 0.2581, 0.8594], ["O", "8j", 0.1128, 0.2773, 0.6452]], "relaxed_in": "r²SCAN", "starting_structure": "a guess, made by putting other elements into another crystal's structure, and relaxing or resizing it with learned potentials"}, "values": {"band_gap_eV": 0.0, "gap_of_one_spin_eV": 3.87, "sizes_of_the_largest_moments_within_atomic_spheres_μB": {"Pt": 0.14, "O": 0.11}}, "ground_state": {"method": "r²SCAN", "program": "dft", "energy_above_hull_meV_per_atom": 7, "band_gap_eV": 0.0, "band_gap_with_spin_orbit_eV": 0.0, "magnetic_order": "ferromagnetic", "kind_of_order_is_decided_in_this_method": false}, "notes_on_the_results": {"notes": ["It is a half-metal in HSE06: the majority spin has a gap of 3.87 eV, with the Fermi level about 0.3 eV above the gap's lower edge.", "In r²SCAN it isn't a half-metal.", "The remaining notes are on the crystal's structure and ground state.", "The magnetic order is undecided, since a rougher run with opposed spins, which are slight within the atomic spheres, ended near or below parallel spins and wasn't followed up.", "The ground state's Fermi level lies about 0.2 eV below a gap of about 2.3 eV, with 1 hole between them for every 20 atoms. A functional without exact exchange, or a high symmetry, can spread out a carrier that the real crystal traps."]}, "run_times": {"this_property": ["HSE06 single point with band energies (20 atoms, 64 k-points, bands at 11 k-points, spin-polarised): 16 min on 16 vCPUs (AMD EPYC).", "PBEsol+U single point (20 atoms, 15 k-points, spin-polarised): 9 s on 4 vCPUs (AMD EPYC).", "HSE06 single point (20 atoms, 64 k-points, spin-polarised): 6.8 min on 16 vCPUs (AMD EPYC).", "Together these used 6.1 vCPU-hours."]}}